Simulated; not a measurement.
{"material": "P6₃/mmc CaIn₂P₂(0001) on Pnma YF₃(101)", "family": "junctions of semiconductors and insulators", "design": {"substrate": "YF3", "film": "CaIn2P2", "fit": 1}, "method": "One abrupt interface between two stoichiometric slabs in vacuum, at 0 K, with the film strained to the substrate. Indices are on the axes of each space group's standard setting. Each crystal was relaxed beforehand in r²SCAN+rVV10 in VASP. The learned potential PET-MAD ranked its faces and endings, and with D3 chose the arrangement, and but for magnetic metals and some other magnets set the film's thinning and inner displacements and each slab's far face, which DFT holds as they are. r²SCAN+rVV10 in our DFT code (PAW, 480 eV, dipole correction) relaxed up to 6 Å on each side of the interface, and the same atoms of each slab alone, for up to three pairs of endings. The values are those of the pair with the highest work of separation less the cost of its two cuts, which is the potential's less what the bare slabs gain in DFT. Band edges are those of the unstrained bulk crystals in HSE06, plus any spin–orbit shift from r²SCAN in VASP, lined up by the atoms' potentials in each slab's middle, and followed to the interface along any field there.", "check_against_measurements": {"summary": "The valence offsets were compared with published measurements on 103 pairs, whatever face was measured, and the conduction offsets on 40, many of them derived from measured gaps. They were 0.91 and 0.93 eV off (root mean square). Half of the valence offsets were within 0.38 eV, but 19 missed by over 1 eV, and the worst by 3.9 eV. Sorted afterwards, those with a face that is said to be made neutral by a partly filled plane, or with a warning of a field, did no better than predicting no change, and those with a gap of over 6 eV were about 1.2 eV off. The work and the dipole are unchecked. About a fifth of the library was added after this comparison: most of its magnets, ordered alloys and semimetals, every crystal of over 24 atoms, and those with Pr, Nd or a noble gas.", "properties": {"valence offset": {"bar": "missed, with a mean error in a change of 0.92 eV, against a bar of 0.35 and 1.76 for predicting no change", "least_change_taken_as_resolved": "0.95 eV"}, "conduction offset": {"bar": "missed, with a mean error in a change of 0.70 eV, against a bar of 0.35 and 1.42 for predicting no change", "least_change_taken_as_resolved": "0.95 eV"}}}, "warnings": ["Nothing tests how far the two crystals would react in time, or whether this interface could be grown. Other faces, endings or oxygen contents can give very different values."], "caution": "Some of these results are doubtful; see the notes after them.", "substrate": {"formula": "YF3", "space_group": "Pnma", "lattice_lengths_A": [6.37, 6.835, 4.34], "face": "(101)", "cells_in_the_ending": 1, "outer_planes_before_relaxing": "F, F at 0.6 Å, F₂ at 1.0 Å, Y at 1.3 Å (the cut goes through a plane of F₂, and leaves it partly filled, with F)", "on_the_relaxed_bare_face": "each element's outermost atom lies at a depth of 0.0 Å for F and 1.3 Å for Y", "hse06_gap_eV": 10.31, "r2scan_rvv10_gap_without_spin_orbit_coupling_eV": 8.72, "spin_orbit_coupling_included": true, "bare_ionisation_energy_eV": 10.91, "bare_electron_affinity_eV": 0.59}, "film": {"formula": "CaIn2P2", "space_group": "P6_3/mmc", "lattice_lengths_A": [4.036, 4.036, 17.422], "face": "(0001)", "cells_in_the_ending": 1, "outer_planes_before_relaxing": "In, P at 1.2 Å, Ca at 3.0 Å", "on_the_relaxed_bare_face": "each element's outermost atom lies at a depth of 0.0 Å for In, 1.6 Å for P and 3.7 Å for Ca", "note": "The lattice lengths are the unstrained crystal's, and the bare levels the strained film's.", "hse06_gap_eV": 1.14, "r2scan_rvv10_gap_without_spin_orbit_coupling_eV": 0.86, "spin_orbit_coupling_included": true, "bare_ionisation_energy_eV": 4.41, "bare_electron_affinity_eV": 3.27}, "fit": "4 cells of CaIn₂P₂(0001) on 1 of YF₃(101), with [1-100] along [010], in 52.7 Å² and 156 atoms; the film is strained by −2.2% and −4.5% in the plane and +2.2% along its normal", "values": {"valence_offset_eV": 6.95, "conduction_offset_eV": -2.22, "work_of_separation_J_per_m2": 0.61, "shortest_distance_across_A": 2.22, "interface_dipole_eV": 0.46, "alignment": "straddling (type I), with the lower conduction edge in CaIn₂P₂ and the higher valence edge in CaIn₂P₂"}, "standard_errors": {}, "definitions": {"valence_offset_eV": "The film's valence edge less the substrate's.", "conduction_offset_eV": "The film's conduction edge less the substrate's.", "work_of_separation_J_per_m2": "The energy to part the interface into two relaxed slabs, with the film still strained.", "shortest_distance_across_A": "The shortest distance between an atom of the substrate and one of the film.", "interface_dipole_eV": "How far joining raises the film's levels against the substrate's, from where a common vacuum level puts them."}, "search": ["the learned potential PET-MAD, with D3's dispersion, relaxed 32 placings, and has a work of separation of 0.69 J/m² for this one", "YF₃ ends, before relaxing and in one cell of its face, in F, F at 0.6 Å, F₂ at 1.0 Å, Y at 1.3 Å (the cut goes through a plane of F₂, and leaves it partly filled, with F)", "CaIn₂P₂ ends, before relaxing and in one cell of its face, in In, P at 1.2 Å, Ca at 3.0 Å"], "other_endings": [], "bonding": "shortest distance across 2.22 Å (In–F, the film's atom first); contacts within 1.17 times their covalent radii and 0.7 Å of both atoms' shortest: In–F 1.9 per nm² at 2.22 Å, In–Y 3.8 per nm² at 3.22–3.33 Å", "structure": {"cell_A": [[6.835, 0.0, 0.0], [0.0, 7.708, 0.0], [0.0, 0.0, 61.44]], "symbols": "F F F F Y Y F F F F Y Y F F F F F F F F Y Y F F F F Y Y F F F F F F F F Y Y F F F F Y Y F F F F F F F F Y Y F F F F Y Y F F F F F F F F Y Y F F F F Y Y F F F F F F F F Y Y F F F F Y Y F F F F In P Ca P In In P Ca P In In P Ca P In In P Ca P In In P Ca P In In P Ca P In In P Ca P In In P Ca P In In P Ca P In In P Ca P In In P Ca P In In P Ca P In", "substrate_atoms": 96, "positions_from_the_learned_potential_A": [[1.71, 5.77, 6.91], [1.71, 2.04, 7.45], [3.79, 0.32, 7.68], [6.47, 0.32, 7.67], [1.71, 4.05, 8.25], [1.71, 7.63, 8.35], [3.89, 3.42, 8.47], [6.36, 3.42, 8.47], [3.09, 5.75, 9.03], [0.33, 5.75, 9.03], [5.13, 1.41, 9.02], [5.13, 4.99, 9.64], [2.98, 1.25, 9.86], [0.44, 1.25, 9.86], [5.13, 7.21, 10.25], [1.71, 3.67, 10.44], [5.13, 2.98, 10.81], [1.71, 7.03, 11.14], [3.86, 5.31, 11.47], [6.39, 5.31, 11.48], [1.71, 1.48, 11.74], [1.71, 5.08, 12.25], [3.86, 0.91, 12.28], [6.39, 0.91, 12.28], [2.99, 3.23, 12.65], [0.43, 3.23, 12.65], [5.13, 6.76, 12.72], [5.13, 2.6, 13.17], [2.99, 6.51, 13.49], [0.43, 6.51, 13.49], [5.13, 4.8, 13.89], [1.71, 1.16, 14.04], [5.13, 0.53, 14.5], [1.71, 4.6, 14.65], [3.85, 2.89, 15.05], [6.4, 2.89, 15.05], [1.71, 6.79, 15.37], [1.71, 2.63, 15.82], [3.85, 6.17, 15.89], [6.4, 6.17, 15.89], [2.99, 0.78, 16.24], [0.43, 0.78, 16.24], [5.13, 4.32, 16.31], [5.13, 0.16, 16.76], [2.99, 4.06, 17.08], [0.43, 4.06, 17.08], [5.13, 2.35, 17.48], [1.71, 6.43, 17.63], [5.13, 5.79, 18.09], [1.71, 2.16, 18.24], [3.85, 0.45, 18.63], [6.4, 0.45, 18.63], [1.71, 4.35, 18.96], [1.71, 0.19, 19.4], [3.85, 3.72, 19.48], [6.4, 3.72, 19.48], [2.99, 6.05, 19.82], [0.43, 6.05, 19.82], [5.13, 1.88, 19.89], [5.13, 5.42, 20.34], [2.99, 1.62, 20.67], [0.43, 1.62, 20.67], [5.13, 7.62, 21.06], [1.71, 3.98, 21.21], [5.13, 3.35, 21.67], [1.71, 7.42, 21.82], [3.85, 5.71, 22.22], [6.4, 5.71, 22.22], [1.71, 1.91, 22.54], [1.71, 5.46, 22.92], [3.84, 1.29, 23.12], [6.4, 1.3, 23.12], [2.97, 3.62, 23.44], [0.44, 3.62, 23.42], [5.13, 7.14, 23.47], [5.12, 3.04, 23.92], [3.01, 6.83, 24.29], [0.45, 6.86, 24.25], [5.15, 5.19, 24.69], [1.71, 1.51, 24.86], [5.11, 0.76, 25.33], [1.7, 4.98, 25.6], [3.81, 3.32, 25.84], [6.43, 3.22, 25.78], [1.72, 7.19, 26.07], [1.7, 3.01, 26.65], [3.73, 6.36, 26.91], [6.51, 6.43, 26.76], [2.97, 1.09, 27.09], [0.48, 1.08, 27.15], [5.19, 4.53, 27.17], [5.12, 0.41, 27.56], [3.02, 3.96, 28.34], [0.38, 4.09, 28.04], [5.07, 2.52, 28.0], [5.37, 5.99, 28.92], [5.16, 7.55, 54.53], [6.32, 5.63, 53.23], [4.05, 5.63, 51.47], [5.21, 7.55, 49.6], [6.36, 5.63, 48.36], [6.36, 5.62, 45.58], [5.21, 7.55, 44.35], [4.06, 5.62, 42.52], [6.33, 5.62, 40.69], [5.18, 7.55, 39.45], [5.18, 7.55, 36.67], [6.33, 5.63, 35.45], [4.04, 5.59, 33.61], [5.19, 7.55, 32.08], [6.29, 5.67, 30.88], [5.16, 3.7, 54.53], [6.32, 1.77, 53.23], [4.05, 1.78, 51.47], [5.21, 3.7, 49.6], [6.36, 1.77, 48.36], [6.36, 1.77, 45.58], [5.21, 3.7, 44.35], [4.06, 1.77, 42.52], [6.33, 1.77, 40.69], [5.18, 3.7, 39.45], [5.18, 3.7, 36.67], [6.33, 1.77, 35.45], [4.06, 1.77, 33.62], [5.24, 3.53, 31.57], [6.49, 1.46, 30.34], [1.74, 1.77, 54.53], [2.9, 7.56, 53.23], [0.64, 7.56, 51.47], [1.79, 1.77, 49.6], [2.95, 7.55, 48.36], [2.95, 7.55, 45.58], [1.79, 1.77, 44.35], [0.64, 7.55, 42.52], [2.92, 7.55, 40.69], [1.76, 1.77, 39.45], [1.76, 1.77, 36.67], [2.92, 7.55, 35.45], [0.69, 7.59, 33.61], [1.82, 1.81, 31.81], [3.18, 0.08, 30.26], [1.74, 5.63, 54.53], [2.9, 3.7, 53.23], [0.64, 3.7, 51.47], [1.79, 5.63, 49.6], [2.95, 3.7, 48.36], [2.95, 3.69, 45.58], [1.79, 5.62, 44.35], [0.64, 3.7, 42.52], [2.92, 3.7, 40.69], [1.76, 5.62, 39.45], [1.76, 5.63, 36.67], [2.92, 3.7, 35.45], [0.64, 3.7, 33.56], [1.87, 5.8, 31.51], [2.93, 3.73, 30.6]], "relaxed_positions_A": [[1.71, 5.77, 6.91], [1.71, 2.04, 7.45], [3.79, 0.32, 7.68], [6.47, 0.32, 7.67], [1.71, 4.05, 8.25], [1.71, 7.63, 8.35], [3.89, 3.42, 8.47], [6.36, 3.42, 8.47], [3.09, 5.75, 9.03], [0.33, 5.75, 9.03], [5.13, 1.41, 9.02], [5.13, 4.99, 9.64], [2.98, 1.25, 9.86], [0.44, 1.25, 9.86], [5.13, 7.21, 10.25], [1.71, 3.67, 10.44], [5.13, 2.98, 10.81], [1.71, 7.03, 11.14], [3.86, 5.31, 11.47], [6.39, 5.31, 11.48], [1.71, 1.48, 11.74], [1.71, 5.08, 12.25], [3.86, 0.91, 12.28], [6.39, 0.91, 12.28], [2.99, 3.23, 12.65], [0.43, 3.23, 12.65], [5.13, 6.76, 12.72], [5.13, 2.6, 13.17], [2.99, 6.51, 13.49], [0.43, 6.51, 13.49], [5.13, 4.8, 13.89], [1.71, 1.16, 14.04], [5.13, 0.53, 14.5], [1.71, 4.6, 14.65], [3.85, 2.89, 15.05], [6.4, 2.89, 15.05], [1.71, 6.79, 15.37], [1.71, 2.63, 15.82], [3.85, 6.17, 15.89], [6.4, 6.17, 15.89], [2.99, 0.78, 16.24], [0.43, 0.78, 16.24], [5.13, 4.32, 16.31], [5.13, 0.16, 16.76], [2.99, 4.06, 17.08], [0.43, 4.06, 17.08], [5.13, 2.35, 17.48], [1.71, 6.43, 17.63], [5.13, 5.79, 18.09], [1.71, 2.16, 18.24], [3.85, 0.45, 18.63], [6.4, 0.45, 18.63], [1.71, 4.35, 18.96], [1.71, 0.19, 19.4], [3.85, 3.72, 19.48], [6.4, 3.72, 19.48], [2.99, 6.05, 19.82], [0.43, 6.05, 19.82], [5.13, 1.88, 19.89], [5.13, 5.42, 20.34], [2.99, 1.62, 20.67], [0.43, 1.62, 20.67], [5.13, 7.62, 21.06], [1.71, 3.98, 21.21], [5.13, 3.35, 21.67], [1.71, 7.42, 21.82], [3.85, 5.71, 22.22], [6.4, 5.71, 22.22], [1.71, 1.91, 22.54], [1.71, 5.44, 22.97], [3.84, 1.28, 23.08], [6.4, 1.29, 23.08], [2.98, 3.61, 23.4], [0.44, 3.61, 23.4], [5.14, 7.13, 23.49], [5.12, 3.0, 23.95], [3.0, 6.84, 24.28], [0.45, 6.87, 24.25], [5.15, 5.18, 24.64], [1.7, 1.52, 24.82], [5.13, 0.79, 25.3], [1.7, 4.98, 25.52], [3.8, 3.33, 25.8], [6.43, 3.24, 25.76], [1.72, 7.2, 26.08], [1.71, 3.02, 26.65], [3.75, 6.37, 26.85], [6.51, 6.44, 26.72], [2.99, 1.11, 27.02], [0.48, 1.1, 27.08], [5.17, 4.53, 27.18], [5.13, 0.4, 27.6], [3.04, 3.99, 28.27], [0.38, 4.12, 28.0], [5.08, 2.51, 27.94], [5.36, 5.98, 28.89], [5.14, 7.54, 54.52], [6.31, 5.62, 53.22], [4.04, 5.62, 51.46], [5.19, 7.54, 49.58], [6.35, 5.61, 48.35], [6.35, 5.61, 45.57], [5.19, 7.54, 44.34], [4.05, 5.61, 42.51], [6.32, 5.61, 40.68], [5.16, 7.54, 39.44], [5.16, 7.54, 36.66], [6.32, 5.61, 35.43], [4.03, 5.59, 33.63], [5.17, 7.53, 32.05], [6.27, 5.65, 30.88], [5.14, 3.69, 54.52], [6.31, 1.76, 53.22], [4.04, 1.76, 51.46], [5.19, 3.69, 49.58], [6.35, 1.76, 48.35], [6.35, 1.75, 45.57], [5.19, 3.68, 44.34], [4.05, 1.76, 42.51], [6.32, 1.76, 40.68], [5.16, 3.68, 39.44], [5.16, 3.69, 36.66], [6.32, 1.76, 35.43], [4.06, 1.76, 33.63], [5.25, 3.5, 31.56], [6.48, 1.41, 30.34], [1.72, 1.76, 54.52], [2.89, 7.54, 53.22], [0.62, 7.54, 51.46], [1.78, 1.76, 49.58], [2.93, 7.54, 48.35], [2.93, 7.54, 45.57], [1.77, 1.76, 44.34], [0.63, 7.54, 42.51], [2.9, 7.54, 40.68], [1.75, 1.76, 39.44], [1.75, 1.76, 36.66], [2.9, 7.54, 35.43], [0.67, 7.58, 33.61], [1.81, 1.79, 31.79], [3.14, 0.07, 30.25], [1.72, 5.61, 54.52], [2.89, 3.69, 53.22], [0.62, 3.69, 51.46], [1.78, 5.61, 49.58], [2.93, 3.69, 48.35], [2.93, 3.68, 45.57], [1.77, 5.61, 44.34], [0.63, 3.68, 42.51], [2.9, 3.68, 40.68], [1.75, 5.61, 39.44], [1.75, 5.61, 36.66], [2.9, 3.69, 35.43], [0.63, 3.68, 33.58], [1.85, 5.79, 31.53], [2.92, 3.72, 30.66]], "largest_force_eV_per_A": 0.069}, "notes_on_the_results": {"warnings": ["YF₃'s bare levels, and so the dipole, are those of its partly filled plane, and may be far from a real surface's. So may the line-up, where the crystals hardly bond.", "The slab of CaIn₂P₂ carries a field, by which its levels are put 0.16 eV lower at the interface than in its middle. The values are less sure for that.", "Alone, the slab of CaIn₂P₂ has states deep in its gap, as a face that isn't fully reconstructed does. Its bare levels, the dipole and the work may therefore be far from a real surface's, and so may the line-up where the crystals hardly bond.", "The joined cell has next to no gap in r²SCAN, so the offsets depend on how the states there are filled."]}, "run_times": ["structure search with the learned potential PET-MAD and D3 (156 atoms): 307 s on 16 vCPUs (Intel Xeon).", "r²SCAN+rVV10 potentials and edges of a bulk crystal in our DFT code, 2 runs (10 to 16 atoms): 5 to 14 s each on 16 vCPUs (AMD EPYC, Intel Xeon).", "HSE06 band edges of a bulk crystal in our DFT code, 2 runs (10 to 16 atoms): 9 to 13 s each on 16 vCPUs (Intel Xeon).", "r²SCAN+rVV10 relaxation of a slab in our DFT code, 3 runs (60 to 156 atoms): 62 to 270 s each on 16 vCPUs (AMD EPYC, Intel Xeon).", "r²SCAN+rVV10 single point of a slab in our DFT code, 3 runs (60 to 156 atoms): 49 to 261 s each on 16 vCPUs (AMD EPYC)."]}